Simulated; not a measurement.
{"material": "Fm-3m GeTe(100) on Pnnm OsSb₂(101)", "family": "junctions of semiconductors and insulators", "design": {"substrate": "OsSb2", "film": "GeTe Fm-3m", "fit": 1}, "method": "One abrupt interface between two stoichiometric slabs in vacuum, at 0 K, with the film strained to the substrate. Indices are on the axes of each space group's standard setting. Each crystal was relaxed beforehand in r²SCAN+rVV10 in VASP. The learned potential PET-MAD ranked its faces and endings, and with D3 chose the arrangement, and but for magnetic metals and some other magnets set the film's thinning and inner displacements and each slab's far face, which DFT holds as they are. r²SCAN+rVV10 in our DFT code (PAW, 480 eV, dipole correction) relaxed up to 6 Å on each side of the interface, and the same atoms of each slab alone, for up to three pairs of endings. The values are those of the pair with the highest work of separation less the cost of its two cuts, which is the potential's less what the bare slabs gain in DFT. Band edges are those of the unstrained bulk crystals in HSE06, plus any spin–orbit shift from r²SCAN in VASP, lined up by the atoms' potentials in each slab's middle, and followed to the interface along any field there.", "check_against_measurements": {"summary": "The valence offsets were compared with published measurements on 103 pairs, whatever face was measured, and the conduction offsets on 40, many of them derived from measured gaps. They were 0.91 and 0.93 eV off (root mean square). Half of the valence offsets were within 0.38 eV, but 19 missed by over 1 eV, and the worst by 3.9 eV. Sorted afterwards, those with a face that is said to be made neutral by a partly filled plane, or with a warning of a field, did no better than predicting no change, and those with a gap of over 6 eV were about 1.2 eV off. The work and the dipole are unchecked. About a fifth of the library was added after this comparison: most of its magnets, ordered alloys and semimetals, every crystal of over 24 atoms, and those with Pr, Nd or a noble gas.", "properties": {"valence offset": {"bar": "missed, with a mean error in a change of 0.92 eV, against a bar of 0.35 and 1.76 for predicting no change", "least_change_taken_as_resolved": "0.95 eV"}, "conduction offset": {"bar": "missed, with a mean error in a change of 0.70 eV, against a bar of 0.35 and 1.42 for predicting no change", "least_change_taken_as_resolved": "0.95 eV"}}}, "known_limit": "Our DFT code often warns that a k-mesh, which is shifted off Γ, lacks the crystal's symmetry. For 107 bulk crystals with that warning, the HSE06 gaps were within 0.1 eV of VASP's. Its effect on the slabs is untested.", "warnings": ["Spin–orbit coupling may close or invert GeTe's gap, which these edges don't allow for, so they may be out by a few tenths of an eV.", "Nothing tests how far the two crystals would react in time, or whether this interface could be grown. Other faces, endings or oxygen contents can give very different values."], "caution": "Some of these results are doubtful; see the notes after them.", "substrate": {"formula": "OsSb2", "space_group": "Pnnm", "lattice_lengths_A": [5.95, 6.703, 3.226], "face": "(101)", "cells_in_the_ending": 1, "outer_planes_before_relaxing": "Sb₂, Os₂ at 0.5 Å, Sb₂ at 1.0 Å, Sb₂ at 2.8 Å", "on_the_relaxed_bare_face": "each element's outermost atom lies at a depth of 0.0 Å for Sb and 0.7 Å for Os", "hse06_gap_eV": 0.88, "r2scan_rvv10_gap_without_spin_orbit_coupling_eV": 0.51, "spin_orbit_coupling_included": true, "bare_ionisation_energy_eV": 5.08, "bare_electron_affinity_eV": 4.19}, "film": {"formula": "GeTe", "space_group": "Fm-3m", "lattice_lengths_A": [5.945, 5.945, 5.945], "face": "(100)", "cells_in_the_ending": 1, "outer_planes_before_relaxing": "GeTe, GeTe at 3.0 Å", "on_the_relaxed_bare_face": "each element's outermost atom lies at a depth of 0.0 Å for Te and 0.2 Å for Ge", "note": "The lattice lengths are the unstrained crystal's, and the bare levels the strained film's.", "hse06_gap_eV": 0.28, "r2scan_rvv10_gap_without_spin_orbit_coupling_eV": 0.12, "spin_orbit_coupling_included": true, "bare_ionisation_energy_eV": 4.37, "bare_electron_affinity_eV": 4.09}, "fit": "5 cells of GeTe(100) on 2 of OsSb₂(101), with [031] along [1-1-1], in 90.7 Å² and 176 atoms; the film is strained by +1.8% and +0.9% in the plane and +0.1% along its normal", "values": {"valence_offset_eV": 0.22, "conduction_offset_eV": -0.38, "work_of_separation_J_per_m2": 1.28, "shortest_distance_across_A": 2.41, "interface_dipole_eV": -0.49, "alignment": "straddling (type I), with the lower conduction edge in GeTe and the higher valence edge in GeTe"}, "standard_errors": {}, "definitions": {"valence_offset_eV": "The film's valence edge less the substrate's.", "conduction_offset_eV": "The film's conduction edge less the substrate's.", "work_of_separation_J_per_m2": "The energy to part the interface into two relaxed slabs, with the film still strained.", "shortest_distance_across_A": "The shortest distance between an atom of the substrate and one of the film.", "interface_dipole_eV": "How far joining raises the film's levels against the substrate's, from where a common vacuum level puts them."}, "search": ["the learned potential PET-MAD, with D3's dispersion, relaxed 32 placings, and has a work of separation of 1.20 J/m² for this one", "OsSb₂ ends, before relaxing and in one cell of its face, in Sb₂, Os₂ at 0.5 Å, Sb₂ at 1.0 Å, Sb₂ at 2.8 Å", "GeTe ends, before relaxing and in one cell of its face, in GeTe, GeTe at 3.0 Å"], "other_endings": [], "bonding": "shortest distance across 2.41 Å (Ge–Os, the film's atom first); contacts within 1.17 times their covalent radii and 0.7 Å of both atoms' shortest: Ge–Os 2.2 per nm² at 2.41–2.43 Å, Ge–Sb 2.2 per nm² at 2.72–2.98 Å, Te–Os 2.2 per nm² at 2.75 Å, Te–Sb 2.2 per nm² at 2.93–3.20 Å", "structure": {"cell_A": [[6.703, 6.768, 0.0], [-6.703, 6.768, 0.0], [0.0, 0.0, 57.6]], "symbols": "Sb Sb Os Os Sb Sb Sb Sb Os Os Sb Sb Sb Sb Os Os Sb Sb Sb Sb Os Os Sb Sb Sb Sb Os Os Sb Sb Sb Sb Os Os Sb Sb Sb Sb Os Os Sb Sb Sb Sb Os Os Sb Sb Sb Sb Os Os Sb Sb Sb Sb Os Os Sb Sb Sb Sb Os Os Sb Sb Sb Sb Os Os Sb Sb Sb Sb Os Os Sb Sb Sb Sb Os Os Sb Sb Sb Sb Os Os Sb Sb Sb Sb Os Os Sb Sb Ge Te Ge Te Ge Te Ge Te Ge Te Ge Te Ge Te Ge Te Ge Te Ge Te Ge Te Ge Te Ge Te Ge Te Ge Te Ge Te Ge Te Ge Te Ge Te Ge Te Ge Te Ge Te Ge Te Ge Te Ge Te Ge Te Ge Te Ge Te Ge Te Ge Te Ge Te Ge Te Ge Te Ge Te Ge Te Ge Te Ge Te Ge Te Ge Te Ge Te", "substrate_atoms": 96, "positions_from_the_learned_potential_A": [[2.37, 3.09, 6.58], [0.98, 6.47, 6.59], [0.08, 4.12, 7.17], [-3.44, 7.51, 7.17], [4.32, 5.11, 7.33], [-0.97, 8.49, 7.34], [-4.3, 8.31, 9.42], [0.95, 4.92, 9.42], [-0.02, 2.47, 9.9], [3.37, 5.86, 9.9], [-2.4, 10.23, 10.37], [-0.95, 6.84, 10.37], [2.4, 6.74, 12.21], [0.95, 3.35, 12.21], [-0.0, 0.92, 12.72], [3.35, 4.3, 12.72], [-2.4, 8.63, 13.24], [-0.95, 12.02, 13.24], [2.4, 5.2, 15.05], [0.95, 1.82, 15.05], [-0.0, 6.15, 15.56], [-3.35, 9.53, 15.56], [-2.4, 7.1, 16.07], [-0.95, 10.48, 16.07], [2.4, 3.66, 17.88], [-5.76, 7.05, 17.88], [0.0, 4.61, 18.4], [-3.35, 8.0, 18.4], [4.3, 5.56, 18.91], [-0.95, 8.94, 18.91], [-4.3, 8.89, 20.72], [0.95, 5.51, 20.72], [-0.0, 3.07, 21.23], [3.35, 6.46, 21.23], [-2.4, 10.79, 21.75], [-0.95, 7.41, 21.75], [-4.29, 7.35, 23.57], [0.95, 3.95, 23.56], [0.0, 1.54, 24.07], [3.35, 4.92, 24.07], [-2.4, 9.25, 24.6], [5.77, 5.86, 24.61], [2.4, 5.79, 26.45], [0.95, 2.39, 26.5], [-6.68, 6.77, 26.89], [3.36, 3.41, 26.86], [-2.4, 7.72, 27.45], [-0.97, 11.12, 27.42], [2.37, 9.86, 6.58], [-5.72, 6.47, 6.59], [0.08, 10.89, 7.17], [3.26, 7.51, 7.17], [-2.38, 5.11, 7.33], [-0.97, 1.72, 7.34], [2.4, 8.31, 9.42], [0.95, 11.69, 9.42], [-0.02, 9.24, 9.9], [-3.34, 5.86, 9.9], [-2.4, 3.46, 10.37], [5.76, 6.84, 10.37], [-4.3, 6.74, 12.21], [0.95, 10.12, 12.21], [-0.0, 7.69, 12.72], [-3.35, 4.3, 12.72], [4.3, 8.63, 13.24], [-0.95, 5.25, 13.24], [-4.3, 5.2, 15.05], [0.95, 8.58, 15.05], [-0.0, 12.92, 15.56], [3.35, 9.53, 15.56], [4.3, 7.1, 16.07], [-0.95, 3.71, 16.07], [2.4, 10.43, 17.88], [0.95, 7.05, 17.88], [0.0, 11.38, 18.4], [3.35, 8.0, 18.4], [-2.4, 5.56, 18.91], [-0.95, 2.18, 18.91], [2.4, 8.89, 20.72], [0.95, 12.28, 20.72], [0.0, 9.84, 21.23], [-3.35, 6.46, 21.23], [-2.4, 4.02, 21.75], [5.76, 7.41, 21.75], [2.4, 7.34, 23.56], [0.94, 10.72, 23.57], [-0.0, 8.31, 24.05], [-3.36, 4.92, 24.04], [-2.41, 2.48, 24.56], [-0.95, 5.85, 24.56], [-4.27, 5.79, 26.44], [0.92, 9.15, 26.49], [-0.01, 6.74, 26.85], [3.34, 10.15, 26.83], [4.32, 7.73, 27.39], [-1.0, 4.34, 27.39], [-5.54, 6.62, 50.85], [-0.25, 2.25, 51.02], [-0.19, 2.49, 48.2], [-5.61, 6.33, 48.08], [-5.57, 6.45, 45.02], [-0.21, 2.39, 45.02], [-0.21, 2.39, 42.04], [-5.57, 6.45, 42.04], [-5.57, 6.45, 39.07], [-0.21, 2.39, 39.07], [-0.21, 2.39, 36.09], [-5.57, 6.45, 36.09], [-5.58, 6.24, 33.24], [-0.21, 2.47, 33.05], [-0.37, 2.26, 30.23], [-5.79, 6.64, 29.53], [-1.51, 5.26, 50.85], [-2.93, 7.67, 51.02], [-2.87, 7.91, 48.2], [-1.58, 4.97, 48.08], [-1.55, 5.1, 45.02], [-2.89, 7.81, 45.02], [-2.89, 7.81, 42.04], [-1.55, 5.1, 42.04], [-1.55, 5.1, 39.07], [-2.89, 7.81, 39.07], [-2.89, 7.81, 36.09], [-1.55, 5.1, 36.09], [-1.63, 4.93, 33.12], [-2.85, 7.88, 33.16], [-3.23, 7.76, 30.03], [-1.78, 5.2, 30.34], [-0.17, 9.32, 50.85], [-1.59, 11.73, 51.02], [-1.53, 11.97, 48.2], [-0.24, 9.03, 48.08], [-0.21, 9.16, 45.02], [-1.55, 11.87, 45.02], [-1.55, 11.87, 42.04], [-0.21, 9.16, 42.04], [-0.21, 9.16, 39.07], [-1.55, 11.87, 39.07], [-1.55, 11.87, 36.09], [-0.21, 9.16, 36.09], [-0.18, 8.96, 33.06], [-1.54, 11.93, 33.12], [-1.59, 11.53, 30.17], [-0.04, 9.25, 30.3], [3.85, 7.97, 50.85], [2.43, 10.37, 51.02], [2.5, 10.61, 48.2], [3.78, 7.68, 48.08], [3.81, 7.81, 45.02], [2.47, 10.51, 45.02], [2.47, 10.51, 42.04], [3.81, 7.81, 42.04], [3.81, 7.81, 39.07], [2.47, 10.51, 39.07], [2.47, 10.51, 36.09], [3.81, 7.81, 36.09], [3.71, 7.59, 33.19], [2.49, 10.57, 33.19], [2.77, 10.33, 29.23], [3.81, 7.83, 30.25], [2.51, 3.91, 50.85], [1.09, 6.31, 51.02], [1.16, 6.55, 48.2], [2.44, 3.62, 48.08], [2.47, 3.75, 45.02], [1.13, 6.45, 45.02], [1.13, 6.45, 42.04], [2.47, 3.75, 42.04], [2.47, 3.75, 39.07], [1.13, 6.45, 39.07], [1.13, 6.45, 36.09], [2.47, 3.75, 36.09], [2.46, 3.56, 33.23], [1.14, 6.52, 33.15], [0.47, 6.65, 29.25], [2.64, 3.75, 29.52]], "relaxed_positions_A": [[2.37, 3.09, 6.58], [0.98, 6.47, 6.59], [0.08, 4.12, 7.17], [-3.44, 7.51, 7.17], [4.32, 5.11, 7.33], [-0.97, 8.49, 7.34], [-4.3, 8.31, 9.42], [0.95, 4.92, 9.42], [-0.02, 2.47, 9.9], [3.37, 5.86, 9.9], [-2.4, 10.23, 10.37], [-0.95, 6.84, 10.37], [2.4, 6.74, 12.21], [0.95, 3.35, 12.21], [0.0, 0.92, 12.72], [3.35, 4.3, 12.72], [-2.4, 8.63, 13.24], [-0.95, 12.02, 13.24], [2.4, 5.2, 15.05], [0.95, 1.82, 15.05], [0.0, 6.15, 15.56], [-3.35, 9.53, 15.56], [-2.4, 7.1, 16.07], [-0.95, 10.48, 16.07], [2.4, 3.66, 17.88], [-5.76, 7.05, 17.88], [0.0, 4.61, 18.4], [-3.35, 8.0, 18.4], [4.3, 5.56, 18.91], [-0.95, 8.94, 18.91], [-4.3, 8.89, 20.72], [0.95, 5.51, 20.72], [0.0, 3.07, 21.23], [3.35, 6.46, 21.23], [-2.4, 10.79, 21.75], [-0.95, 7.41, 21.75], [-4.3, 7.34, 23.57], [0.95, 3.96, 23.56], [0.0, 1.54, 24.08], [3.34, 4.93, 24.08], [-2.42, 9.25, 24.6], [5.76, 5.87, 24.57], [2.38, 5.78, 26.44], [0.97, 2.38, 26.47], [-6.69, 6.76, 26.89], [3.37, 3.43, 26.89], [-2.43, 7.72, 27.47], [-0.96, 11.12, 27.35], [2.37, 9.86, 6.58], [-5.72, 6.47, 6.59], [0.08, 10.89, 7.17], [3.26, 7.51, 7.17], [-2.38, 5.11, 7.33], [-0.97, 1.72, 7.34], [2.4, 8.31, 9.42], [0.95, 11.69, 9.42], [-0.02, 9.24, 9.9], [-3.34, 5.86, 9.9], [-2.4, 3.46, 10.37], [5.76, 6.84, 10.37], [-4.3, 6.74, 12.21], [0.95, 10.12, 12.21], [0.0, 7.69, 12.72], [-3.35, 4.3, 12.72], [4.3, 8.63, 13.24], [-0.95, 5.25, 13.24], [-4.3, 5.2, 15.05], [0.95, 8.58, 15.05], [0.0, 12.92, 15.56], [3.35, 9.53, 15.56], [4.3, 7.1, 16.07], [-0.95, 3.71, 16.07], [2.4, 10.43, 17.88], [0.95, 7.05, 17.88], [0.0, 11.38, 18.4], [3.35, 8.0, 18.4], [-2.4, 5.56, 18.91], [-0.95, 2.18, 18.91], [2.4, 8.89, 20.72], [0.95, 12.28, 20.72], [0.0, 9.84, 21.23], [-3.35, 6.46, 21.23], [-2.4, 4.02, 21.75], [5.76, 7.41, 21.75], [2.38, 7.34, 23.56], [0.94, 10.72, 23.57], [-0.01, 8.3, 24.07], [-3.37, 4.92, 24.05], [-2.41, 2.48, 24.52], [-0.97, 5.86, 24.53], [-4.28, 5.77, 26.43], [0.96, 9.12, 26.45], [-0.02, 6.75, 26.83], [3.35, 10.14, 26.81], [4.32, 7.72, 27.32], [-0.99, 4.35, 27.34], [-5.49, 6.66, 50.85], [-0.21, 2.29, 51.01], [-0.14, 2.53, 48.19], [-5.56, 6.37, 48.08], [-5.53, 6.49, 45.01], [-0.17, 2.43, 45.01], [-0.17, 2.43, 42.04], [-5.53, 6.49, 42.04], [-5.53, 6.49, 39.06], [-0.17, 2.43, 39.06], [-0.17, 2.43, 36.09], [-5.53, 6.49, 36.09], [-5.3, 6.37, 33.25], [-0.17, 2.41, 32.96], [-0.37, 2.2, 30.14], [-5.85, 6.62, 29.51], [-1.47, 5.3, 50.85], [-2.89, 7.71, 51.01], [-2.82, 7.95, 48.19], [-1.54, 5.01, 48.08], [-1.51, 5.14, 45.01], [-2.85, 7.85, 45.01], [-2.85, 7.85, 42.04], [-1.51, 5.14, 42.04], [-1.51, 5.14, 39.06], [-2.85, 7.85, 39.06], [-2.85, 7.85, 36.09], [-1.51, 5.14, 36.09], [-1.34, 5.0, 33.09], [-2.85, 7.86, 33.24], [-3.34, 7.7, 30.03], [-1.86, 5.19, 30.3], [-0.13, 9.36, 50.85], [-1.55, 11.77, 51.01], [-1.48, 12.01, 48.19], [-0.2, 9.07, 48.08], [-0.17, 9.2, 45.01], [-1.51, 11.91, 45.01], [-1.51, 11.91, 42.04], [-0.17, 9.2, 42.04], [-0.17, 9.2, 39.06], [-1.51, 11.91, 39.06], [-1.51, 11.91, 36.09], [-0.17, 9.2, 36.09], [0.12, 9.09, 33.03], [-1.53, 11.88, 33.05], [-1.76, 11.64, 30.17], [0.18, 9.44, 30.16], [3.89, 8.01, 50.85], [2.47, 10.41, 51.01], [2.54, 10.66, 48.19], [3.82, 7.72, 48.08], [3.85, 7.85, 45.01], [2.51, 10.55, 45.01], [2.51, 10.55, 42.04], [3.85, 7.85, 42.04], [3.85, 7.85, 39.06], [2.51, 10.55, 39.06], [2.51, 10.55, 36.09], [3.85, 7.85, 36.09], [3.93, 7.65, 33.18], [2.55, 10.58, 33.19], [2.88, 10.19, 29.19], [3.72, 7.68, 30.2], [2.55, 3.95, 50.85], [1.13, 6.35, 51.01], [1.2, 6.59, 48.19], [2.48, 3.66, 48.08], [2.51, 3.79, 45.01], [1.17, 6.49, 45.01], [1.17, 6.49, 42.04], [2.51, 3.79, 42.04], [2.51, 3.79, 39.06], [1.17, 6.49, 39.06], [1.17, 6.49, 36.09], [2.51, 3.79, 36.09], [2.67, 3.61, 33.25], [1.18, 6.5, 33.13], [0.23, 6.77, 29.22], [2.53, 3.71, 29.49]], "largest_force_eV_per_A": 0.073}, "notes_on_the_results": {"warnings": ["Alone, the slab of OsSb₂ has states deep in its gap, as a face that isn't fully reconstructed does. Its bare levels, the dipole and the work may therefore be far from a real surface's, and so may the line-up where the crystals hardly bond.", "The joined cell has rearranged, moving an atom of Ge in GeTe by 1.3 Å, and another search could end elsewhere."]}, "run_times": ["structure search with the learned potential PET-MAD and D3 (176 atoms): 311 s on 16 vCPUs (AMD EPYC).", "r²SCAN+rVV10 potentials and edges of a bulk crystal in our DFT code, 2 runs (2 to 6 atoms): 3 to 4 s each on 16 vCPUs (AMD EPYC).", "HSE06 band edges of a bulk crystal in our DFT code, 2 runs (2 to 6 atoms): 5 to 11 s each on 16 vCPUs (AMD EPYC).", "r²SCAN+rVV10 relaxation of a slab in our DFT code, 3 runs (80 to 176 atoms): 76 to 1,181 s each on 16 vCPUs (Intel Xeon).", "r²SCAN+rVV10 single point of a slab in our DFT code, 3 runs (80 to 176 atoms): 77 to 200 s each on 16 vCPUs (Intel Xeon)."]}